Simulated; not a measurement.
{"formula": "Ba2YAlO5", "space_group": "P2_1/c", "property": "lattice thermal conductivity", "of": {"temperature_K": 300}, "method": {"name": "the phonons' Boltzmann equation with three-phonon, four-phonon and isotope scattering, and wave-like tunnelling between branches, on forces from r²SCAN", "program": "The DFT code, phono3py 4.13 and FourPhonon 1.3, with our own scripts for the force constants", "known_error": "In our test of r²SCAN near 300 K on 44 crystals that are bonded in three dimensions, it lay typically 13% above single crystals' measured values and 50% above polycrystals', and one in ten was off by a factor of 2."}, "notes": ["The crystal is taken as perfectly ordered, and any mixing of its elements on one kind of site, as in a solid solution, would usually lower the conductivity, and greatly if their masses differ widely.", "The conductivity is a mean over directions, for the perfect lattice as it is at 0 K, whether or not that survives to this temperature.", "The force constants were fitted to the forces in 70 randomly displaced supercells, with Born charges found by perturbation theory with r²SCAN.", "The strongest bonds set the cubic forces' share, which says little of a loosely held atom.", "The carriers' medians are weighted by the heat that each mode carries, and that of the free path needn't be the product of the other two. These medians follow whichever modes still carry the heat, so more scattering can raise them.", "Branches are counted from the lowest at each wavevector.", "The phonons' mesh has 147 wavevectors, and a listed mode's share of the heat is that of all its equivalent wavevectors together. The modes nearest Γ also stand for the longer waves that the mesh misses, so their shares, and those of the lowest frequencies, depend on the mesh.", "Tunnelling between branches is in the conductivity, and is left out of the shares of the heat and of the medians.", "An element's sites are numbered in the order in which the structure lists them.", "Wavevectors q are in the reciprocal axes of the conventional cell.", "The remaining notes are on the crystal's structure and ground state.", "The gap in r²SCAN is typically 20 to 30% too narrow, by our tests."], "values": {"conductivity_W_per_m_K": 1.9, "conductivity_by_axis_W_per_m_K": {"a": 1.9, "b": 2.1, "c": 1.7}, "principal_conductivities_W_per_m_K": [1.7, 2.0, 2.1], "isotopically_pure_conductivity_W_per_m_K": 1.9, "conductivity_in_100_nm_grains_W_per_m_K": 1.6, "conductivity_by_axis_within_one_100_nm_grain_W_per_m_K": {"a": 1.5, "b": 1.8, "c": 1.4}, "frequency_below_which_heat_is_carried_in_100_nm_grains_cm-1": {"50%": 51, "90%": 325}, "percent_of_heat_by_the_lowest_three_branches_in_100_nm_grains": 51, "lattice_thermal_diffusivity_mm2_per_s": 0.93, "isochoric_heat_capacity_MJ_per_m3_K": 2.09, "heat_carriers": {"median_free_path_nm": 25, "median_speed_km_per_s": 2.6, "median_lifetime_ps": 9.1, "percent_of_heat_capacity_that_carries_half_the_heat": 0.43}, "frequency_below_which_heat_is_carried_cm-1": {"50%": 43, "90%": 263}, "percent_of_heat_by_frequency_cm-1": {"0 to 50": 61, "50 to 100": 16, "100 to 150": 4, "150 to 200": 5, "200 to 250": 3, "250 to 300": 2, "300 to 350": 2, "350 to 400": 1, "400 to 450": 1, "over 450": 5}, "percent_of_heat_by_branch": {"1": 25, "2": 27, "3": 11, "4": 5, "5": 2, "6": 1, "7 to 108": 29}, "modes_that_carry_the_most_heat": [{"branch": 3, "at": "q = (1/7, 0, 0)", "equivalent_wavevectors": 2, "frequency_cm-1": 41, "speed_km_per_s": 5.3, "lifetime_ps": 15, "percent_of_heat": 4.6}, {"branch": 1, "at": "q = (1/7, 0, 0)", "equivalent_wavevectors": 2, "frequency_cm-1": 21, "speed_km_per_s": 2.9, "lifetime_ps": 44, "percent_of_heat": 3.8}, {"branch": 2, "at": "q = (1/7, 0, −1/3)", "equivalent_wavevectors": 2, "frequency_cm-1": 25, "speed_km_per_s": 2.9, "lifetime_ps": 31, "percent_of_heat": 3.4}, {"branch": 2, "at": "q = (0, 1/7, 0)", "equivalent_wavevectors": 2, "frequency_cm-1": 27, "speed_km_per_s": 3.2, "lifetime_ps": 23, "percent_of_heat": 3.1}, {"branch": 1, "at": "q = (1/7, 0, −1/3)", "equivalent_wavevectors": 2, "frequency_cm-1": 24, "speed_km_per_s": 2.7, "lifetime_ps": 32, "percent_of_heat": 3.0}, {"branch": 2, "at": "q = (1/7, 1/7, −1/3)", "equivalent_wavevectors": 4, "frequency_cm-1": 35, "speed_km_per_s": 2.9, "lifetime_ps": 17, "percent_of_heat": 3.0}, {"branch": 1, "at": "q = (0, 1/7, 0)", "equivalent_wavevectors": 2, "frequency_cm-1": 23, "speed_km_per_s": 2.7, "lifetime_ps": 30, "percent_of_heat": 2.9}, {"branch": 1, "at": "q = (0, 0, 1/3)", "equivalent_wavevectors": 2, "frequency_cm-1": 24, "speed_km_per_s": 2.8, "lifetime_ps": 27, "percent_of_heat": 2.8}], "heat_capacity_weighted_anharmonic_linewidth_percent_of_frequency": 3.5, "cubic_forces_at_classical_thermal_displacements_percent_of_harmonic": 15, "four_phonon_percent_of_heat_carrying_phonons_scattering": 12, "tunnelling_percent_of_conductivity": 24}, "structure": {"cell": {"a": 7.654, "b": 6.026, "c": 14.532, "beta": 120.25}, "sites": [["Ba", "4e", 0.1195, 0.2461, 0.1231], ["Ba", "4e", 0.3658, 0.7443, 0.3496], ["Y", "4e", 0.1397, 0.2494, 0.874], ["Al", "4e", 0.3365, 0.74, 0.082], ["O", "4e", 0.0185, 0.534, 0.7669], ["O", "4e", 0.172, 0.739, 0.6341], ["O", "4e", 0.2595, 0.5442, 0.4858], ["O", "4e", 0.2823, 0.0202, 0.516], ["O", "4e", 0.4008, 0.2398, 0.8292]], "relaxed_in": "r²SCAN", "starting_structure": "a guess, made by putting other elements into another crystal's structure, and relaxing or resizing it with learned potentials"}, "ground_state": {"method": "r²SCAN", "program": "dft", "energy_above_hull_meV_per_atom": 0, "magnetic_order": "none"}, "notes_on_the_results": {"notes": ["The direction of the lowest principal value lies 14° from c.", "The conductivity would be 12% higher without four-phonon scattering, and unchanged in the relaxation-time approximation.", "Our own correction for the longest sound waves, which phono3py's mesh samples poorly, gives 15% of the conductivity.", "The grains' walls are taken to scatter every phonon. The conductivity in grains includes 0.47 W/(m K) of tunnelling, which was calculated again with the walls' scattering added to the modes' widths. The values by axis within one grain include tunnelling.", "Tunnelling isn't calculated again for the mean values without four-phonon scattering and with one isotope of each element, but is held at 0.46 W/(m K).", "By the fitted force constants, the lowest optical mode at Γ is 44 cm⁻¹, with 77% of its kinetic energy on Ba (53% on Ba2 and 24% on Ba1) and 14% on O; and the lowest mode of the waves that double the cell, at q = (0, 0, 1/2), is 36 cm⁻¹, moving the atoms mostly along a, with 67% of its kinetic energy on Ba (37% on Ba2 and 30% on Ba1), 15% on O and 13% on Y. Under 40 cm⁻¹ the fit can be off by tens of cm⁻¹, and can hide a weak instability. A mode can be low because its atoms are heavy, so these shares needn't show which atom is held most loosely.", "A separate calculation of its harmonic spectrum, by frozen waves, found no imaginary mode at its own wavevectors."]}, "run_times": {"this_property": ["Drawing of randomly displaced supercells: 4 s on 4 vCPUs (AMD EPYC).", "r²SCAN single point, 74 runs: from 7 s (108 atoms, 2 k-points) to 2.5 min (180 atoms, 6 k-points) on 16 vCPUs, summing to 41 min.", "r²SCAN DFPT permittivity and Born charges with their ground state (36 atoms, 18 k-points, further k-points of its own for the field's response): 40 s on 16 vCPUs (AMD EPYC).", "phono3py and FourPhonon, phonon Boltzmann transport with three-phonon scattering and randomly sampled four-phonon processes, after a fit of force constants to given forces (36 atoms, 147 three-phonon q-points): 13 min on 16 vCPUs (AMD EPYC).", "Together these used 15 vCPU-hours."]}}